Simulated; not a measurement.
{"formula": "PdRe2O8", "space_group": "P-3", "property": "effective masses", "method": {"name": "r²SCAN+rVV10 without spin–orbit coupling or phonons, as the bare bands' conductivity masses, averaged over each edge's carriers at 300 K", "program": "The DFT code and BoltzTraP2 26.3.1"}, "notes": ["A carrier's mass is the harmonic mean over directions.", "The distance to the next band is the least at one k-point, among the states within 0.1 eV of the edge.", "A density-of-states mass is that of one band with both spins which would hold as many carriers.", "Spin–orbit coupling on its heavy atoms can change the masses markedly.", "The moments are held in their order, which a real crystal may have lost at 300 K. Another order, even of nearly the same energy, can halve or double a heavy mass.", "Coordinates of k are in the reciprocal axes of the conventional cell.", "The remaining notes are on the crystal's structure and ground state.", "Without a U, the gap in r²SCAN+rVV10 of a compound with moments on an open d shell can be several times too narrow.", "r²SCAN+rVV10 can choose the wrong magnetic order, or give one to a crystal that really has none."], "caution": "Some of these results are doubtful; see the notes after them.", "values": {"electron_mass_mₑ": 9.2, "electron_masses_by_direction_mₑ": {"in the ab plane": 7.3, "along c": 19}, "electron_density_of_states_mass_mₑ": 11, "effective_density_of_conduction_states_at_300_K_per_cm3": 8.5e+20, "conduction_bottom_at": "near k = (0.11, 0.18, 0.09)", "distance_to_the_next_conduction_band_of_its_spin_eV": 0.0, "distance_to_the_conduction_bottom_of_the_other_spin_eV": 1.39, "hole_mass_mₑ": 3.6, "hole_masses_by_direction_mₑ": {"in the ab plane": 3.0, "along c": 6.9}, "hole_density_of_states_mass_mₑ": 4.2, "effective_density_of_valence_states_at_300_K_per_cm3": 2.1e+20, "valence_top_at": "L", "distance_to_the_next_valence_band_of_its_spin_eV": 0.11, "distance_to_the_valence_top_of_the_other_spin_eV": 0.74}, "structure": {"cell": {"a": 5.338, "c": 7.121}, "sites": [["Pd", "1a", 0, 0, 0], ["Re", "2d", "1/3", "2/3", 0.2608], ["O", "2d", "1/3", "2/3", 0.4998], ["O", "6g", 0.0433, 0.344, 0.1791]], "relaxed_in": "r²SCAN+rVV10", "starting_structure": "a guess, made by putting other elements into another crystal's structure, and relaxing or resizing it with learned potentials"}, "ground_state": {"method": "r²SCAN+rVV10", "program": "dft", "energy_above_hull_meV_per_atom": 19, "magnetic_order": "ferromagnetic", "kind_of_order_is_decided_in_this_method": false}, "notes_on_the_results": {"notes": ["The gap of these bands, 1.45 eV, is well under HSE06's, 2.80, so their edges may be other states than the real ones, or have other shapes.", "The remaining notes are on the crystal's structure and ground state.", "The magnetic order is undecided, since the lowest states are too close to rank with confidence.", "The gap depends on the order: in r²SCAN+rVV10 and on the same k-points, another state, with opposed spins and no net moment, has a gap that is 0.06 eV wider."], "on_the_method": {"known_error": "We have no test on magnets or on bands as narrow as its electrons' and holes', whose masses depend strongly on the functional, and whose real carriers often hop as small polarons."}}, "run_times": {"this_property": ["r²SCAN+rVV10 single point with band energies, 5 runs (11 atoms, 294 k-points, spin-polarised): from 7 s (bands at 288 k-points) to 37 s (bands at 320 k-points) on 16 vCPUs, summing to 75 s.", "BoltzTraP2, band interpolation and Boltzmann transport (11 atoms, 4 bands, 316 irreducible k-points): 4 s on 4 vCPUs (Intel Xeon).", "Together these used 20 vCPU-minutes."]}}